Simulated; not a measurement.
{"subject": "Segregation of Nb to the Σ3 (112)[1-10] symmetric tilt boundary of Ir (fcc)", "series": ["Guests at the Σ3 (112)[1-10] symmetric tilt boundary of Ir (fcc), in which the guest changes", "Nb at the grain boundaries of Ir (fcc), in which the boundary changes", "Nb at the Σ3 (112)[1-10] symmetric tilt boundary of fcc metals, in which the host changes"], "method": "Plane-wave PAW r²SCAN, at a cutoff of 570 eV, with no spin–orbit coupling, zero-point energy or entropy. The periodic cell has 128 sites and one guest for every 0.72 nm² of the boundary, 8.6 Å from its images. Its size is fixed, and its second boundary, whose atoms are held, is 12.8 Å away. The learned potential PET-MAD proposed forms at the boundary from 20 starts. r²SCAN relaxed 6 of those forms, mostly the likeliest to be lowest. The perfect crystal, in a cell of 108 sites, was searched likewise. The starts had the guest both on sites and in holes, and an atom that it replaces goes to the perfect crystal. One of the forms at the boundary was started instead from Ta's lowest there. A guest beside a vacancy wasn't tried, and a large one may lie lower there. Relaxations ran to 0.015 eV/Å, looser than the program's default, on 5 k-points with a Gaussian smearing of 0.25 eV. Each energy is a single point on 31 k-points, at a smearing of 0.15 eV, with a search for lower electronic states, extrapolated to no smearing. In those the program solves a few k-points and interpolates to the rest, which isn't its default, and the search's trials take a coarser mesh. The other cells' meshes are about as dense. The other methods are such single points on r²SCAN's lowest structures, scaled to their own volume of Ir: PBEsol (330 eV, lengths × 0.9959) and RPBE (330 eV, lengths × 1.011). Neighbours are an element's atoms up to 1.25 times as far as its nearest. A segregation energy is a form's energy less that of the guest's lowest form in the perfect crystal, so a negative one means that the boundary binds it. Whether the guest would dissolve or precipitate isn't tested.", "known_errors": "In our tests on 14 cases in metals, twice the area moved the lowest segregation energy by 0.04 eV on average (6% of the mean size, and at most 0.20 eV), and the change in the work of separation by 0.05 eV on average (5% of the mean size, and at most 0.39 eV). Harder searches on other potentials found a form over 0.05 eV lower, in the bulk or at the boundary, in none of 40 random cases, and on the faces in 1 of 40.", "lab_check": "This sort missed its lab check, of segregation energies in metals. Differences between guests' enthalpies in one metal were off by 0.43 eV, or 139% of their measured size. The median of three of our higher-energy boundaries stood for a polycrystal. Ours is the lowest site's energy at 0 K, while a measurement is made hot, and averages over many sites.", "clean_boundary": {"method": "r²SCAN", "crystal": "fcc", "sigma": 3, "disorientation_deg": 60.0, "energy_J_m2": 0.97, "excess_volume_A": 0.23, "work_of_separation_J_m2": 4.98, "roomiest_hole_radius_A": 2.07, "roomiest_hole_radius_in_the_bulk_A": 1.92, "repeat_in_coincidence_cells": 1, "found_by": "A search of 2,336 trials on interatomic potentials, ranked by the learned PET-MAD, varied the grains' slide, the boundary's number of atoms and its repeat, at the crystal's composition. r²SCAN relaxed the lowest candidates, and this is the lowest of those that ended soundly, or the simplest that ties with it."}, "in_the_perfect_crystal": [{"form": "in place of Ir", "r²SCAN": {"site_without_the_guest": {"neighbours": "12 Ir at a mean 2.72 Å", "Voronoi_volume_A3": 14.2}, "guest_to_neighbours_A": {"Ir": [2.72, 2.72, 2.72, 2.72, 2.72, 2.72, 2.72, 2.72, 2.72, 2.72, 2.72, 2.72]}, "guest_Voronoi_volume_A3": 14.2, "largest_move_of_the_host_A": 0.03, "guest_Bader_charge_e": 1.64}}], "at_the_boundary": [{"form": "in place of Ir, 4.4 Å from the plane", "such_places_per_nm2": 11.05, "r²SCAN": {"site_without_the_guest": {"neighbours": "12 Ir at a mean 2.72 Å", "Voronoi_volume_A3": 14.3}, "guest_to_neighbours_A": {"Ir": [2.68, 2.68, 2.69, 2.71, 2.71, 2.73, 2.73, 2.75, 2.75, 2.77, 2.77, 2.79]}, "guest_Voronoi_volume_A3": 14.4, "largest_move_of_the_host_A": 0.04, "guest_Bader_charge_e": 1.64, "segregation_energy_eV": -0.1}}, {"form": "in place of Ir, 2.0 Å from the plane (the roomiest site)", "such_places_per_nm2": 11.05, "r²SCAN": {"site_without_the_guest": {"neighbours": "11 Ir at a mean 2.73 Å", "Voronoi_volume_A3": 15.3}, "guest_to_neighbours_A": {"Ir": [2.65, 2.72, 2.72, 2.72, 2.72, 2.74, 2.75, 2.75, 2.85, 2.85, 2.94]}, "guest_Voronoi_volume_A3": 15.8, "largest_move_of_the_host_A": 0.12, "guest_Bader_charge_e": 1.64, "segregation_energy_eV": 0.15}}, {"form": "in place of Ir, 3.7 Å from the plane", "such_places_per_nm2": 11.05, "r²SCAN": {"site_without_the_guest": {"neighbours": "12 Ir at a mean 2.72 Å", "Voronoi_volume_A3": 14.2}, "guest_to_neighbours_A": {"Ir": [2.69, 2.69, 2.69, 2.7, 2.71, 2.72, 2.72, 2.72, 2.73, 2.75, 2.76, 2.78]}, "guest_Voronoi_volume_A3": 14.3, "largest_move_of_the_host_A": 0.04, "guest_Bader_charge_e": 1.63, "segregation_energy_eV": 0.16}}, {"form": "in place of Ir, 2.8 Å from the plane (the tightest site)", "such_places_per_nm2": 11.05, "r²SCAN": {"site_without_the_guest": {"neighbours": "12 Ir at a mean 2.71 Å", "Voronoi_volume_A3": 14.1}, "guest_to_neighbours_A": {"Ir": [2.67, 2.67, 2.68, 2.7, 2.71, 2.71, 2.72, 2.72, 2.76, 2.77, 2.77, 2.77]}, "guest_Voronoi_volume_A3": 14.2, "largest_move_of_the_host_A": 0.06, "guest_Bader_charge_e": 1.62, "segregation_energy_eV": 0.17}}, {"form": "in place of Ir, 1.4 Å from the plane", "such_places_per_nm2": 11.05, "r²SCAN": {"site_without_the_guest": {"neighbours": "11 Ir at a mean 2.68 Å", "Voronoi_volume_A3": 14.3}, "guest_to_neighbours_A": {"Ir": [2.61, 2.61, 2.66, 2.66, 2.7, 2.73, 2.73, 2.74, 2.74, 2.78, 2.78]}, "guest_Voronoi_volume_A3": 14.7, "largest_move_of_the_host_A": 0.07, "guest_Bader_charge_e": 1.62, "segregation_energy_eV": 0.22}}, {"form": "in place of Ir, 0.5 Å from the plane", "such_places_per_nm2": 11.05, "r²SCAN": {"site_without_the_guest": {"neighbours": "10 Ir at a mean 2.69 Å", "Voronoi_volume_A3": 15.2}, "guest_to_neighbours_A": {"Ir": [2.63, 2.63, 2.7, 2.7, 2.71, 2.71, 2.74, 2.74, 2.75, 2.79]}, "guest_Voronoi_volume_A3": 15.6, "largest_move_of_the_host_A": 0.08, "guest_Bader_charge_e": 1.63, "segregation_energy_eV": 0.27}}], "lowest_form": {"segregation_energy_eV": {"r²SCAN": -0.1, "PBEsol": -0.1, "RPBE": -0.09}, "agreement": "The methods agree on the sign. In r²SCAN, PBEsol and RPBE the boundary binds the guest. They span 0.01 eV, or 10% of the largest."}, "cohesion": {"method": "The cell is parted at the weakest cut that was found for the clean boundary (others may be as weak) by 13 Å of vacuum, with a dipole correction, and relaxed. The change in the work of separation is the guest's energy on the faces less that in its lowest form at the boundary (Rice and Wang's measure), so a positive one strengthens it and a negative one embrittles it. This is ideal brittle parting, with no plasticity, and it matters only as far as the guest gathers there. r²SCAN relaxed 3 of the potential's forms on the faces.", "lab_check": "This sort passed its lab check, of the sign of a guest's effect on cohesion in metals. Most of those measurements are loose, and the size of the change is unchecked.", "with_the_guest_in_its_lowest_form_on_or_just_under_either_face": {"form": "in place of Ir, 3.7 Å beneath the outermost plane of a face", "r²SCAN": {"site_without_the_guest": {"neighbours": "12 Ir at a mean 2.72 Å", "Voronoi_volume_A3": 14.2}, "guest_to_neighbours_A": {"Ir": [2.64, 2.67, 2.67, 2.72, 2.72, 2.72, 2.72, 2.74, 2.74, 2.78, 2.78, 2.8]}, "guest_Voronoi_volume_A3": 14.3, "largest_move_of_the_host_A": 0.06, "guest_Bader_charge_e": 1.66, "change_in_work_function_eV": -0.01, "segregation_energy_eV": -0.24}, "change_in_work_of_separation_eV_per_guest": {"r²SCAN": -0.13, "PBEsol": -0.12, "RPBE": -0.12}, "at_this_coverage": {"r²SCAN": {"J_m2": -0.03, "percent_of_the_clean_work": -0.6}}, "agreement": "The methods agree on the sign. In r²SCAN, PBEsol and RPBE it lowers the work of separation of the boundary. They span 0.01 eV, or 8% of the largest."}, "with_the_guest_left_where_that_cut_finds_it": "the same form"}, "structure": {"about": "The lowest form at the boundary, relaxed in r²SCAN, in Å, from the guest outwards. The boundary is normal to z.", "cell": [[5.438, 6.66, 0.0], [-5.438, 6.66, 0.0], [0.0, 0.0, 25.569]], "atoms": "Nb 0.00 0.00 0.00; Ir -1.37 -2.21 0.64; Ir 1.37 -2.22 0.64; Ir 0.00 2.23 1.51; Ir 2.71 0.01 -0.05; Ir -2.71 0.01 -0.05; Ir -1.39 0.04 2.35; Ir 1.39 0.04 2.35; Ir 1.36 2.22 -0.87; Ir -1.36 2.22 -0.87; Ir 1.36 0.01 -2.41; Ir -1.36 0.01 -2.41; Ir 0.00 -2.22 -1.69; Ir 0.00 -2.20 2.96; Ir 2.70 2.20 1.51; Ir -2.71 2.20 1.51; Ir -2.70 -2.20 -1.70; Ir 2.70 -2.20 -1.70; Ir 0.00 2.21 -3.22; Ir 2.72 -2.22 2.97; Ir -2.73 -2.21 2.97; Ir 1.35 2.29 3.81; Ir -1.36 2.29 3.81; Ir 0.00 -4.43 1.50; Ir -1.36 4.45 0.64; Ir 1.36 4.45 0.64; Ir 4.08 0.03 2.33; Ir -4.09 0.03 2.33; Ir 1.36 -4.44 -0.87; Ir -1.36 -4.44 -0.87; Ir 4.08 0.01 -2.41; Ir -4.08 0.01 -2.41; Ir 0.00 4.43 -1.69; Ir 0.00 -0.01 -4.75; Ir -2.72 2.22 -3.22; Ir 2.72 2.22 -3.22; Ir 1.36 -2.23 -4.05; Ir -1.36 -2.23 -4.05; Ir 1.35 -1.07 4.89; Ir -1.36 -1.07 4.89; Ir 0.00 4.47 2.98; Ir 2.73 -0.01 -4.77; Ir -2.73 -0.01 -4.77; Ir 0.00 -4.46 -3.24; Ir 0.00 1.11 5.71; Ir 1.36 -4.38 3.80; Ir -1.36 -4.38 3.80; Ir -1.36 4.43 -4.05; Ir 1.36 4.43 -4.05; Ir -1.36 2.21 -5.60; Ir 1.36 2.21 -5.60; Ir 2.72 1.11 5.71; Ir -2.72 1.11 5.71; Ir 4.07 -1.06 4.89; Ir -4.08 -1.06 4.89; Ir 0.00 -6.65 -0.05; Ir 0.00 -2.25 -6.43; Ir -1.36 -0.01 -7.07; Ir 1.36 -0.01 -7.07; Ir -1.35 -4.44 -5.60; Ir 1.36 -4.44 -5.60; Ir 0.00 -1.12 7.19; Ir 1.36 -3.32 6.36; Ir -1.36 -3.32 6.36; Ir 1.36 3.35 6.36; Ir -1.36 3.35 6.36; Ir -2.72 -2.25 -6.44; Ir 2.72 -2.25 -6.44; Ir 2.72 -1.12 7.19; Ir -2.72 -1.12 7.19; Ir 0.00 4.41 -6.43; Ir 0.00 -5.55 5.71; Ir -4.08 -0.01 -7.07; Ir 4.08 -0.01 -7.07; Ir 0.00 6.65 -4.75; Ir 0.00 2.16 -7.90; Ir -1.36 1.11 8.04; Ir 1.36 1.12 8.04; Ir -2.72 2.16 -7.90; Ir 2.72 2.16 -7.90; Ir 0.00 -1.17 -8.98; Ir 0.00 5.55 7.19; Ir -4.08 1.11 8.04; Ir 4.08 1.11 8.04; Ir 0.00 -4.50 -7.90; Ir 0.00 3.33 8.74; Ir 0.00 -3.33 8.74; Ir -2.72 -1.17 -8.98; Ir 2.72 -1.17 -8.98; Ir 1.36 -1.12 9.56; Ir -1.36 -1.12 9.56; Ir 2.72 -3.33 8.74; Ir 2.72 3.33 8.74; Ir 0.00 1.10 10.38; Ir -1.36 3.32 -9.82; Ir 1.36 3.32 -9.82; Ir -4.08 -1.12 9.56; Ir 4.08 -1.12 9.56; Ir -1.36 -3.34 -9.82; Ir 1.36 -3.34 -9.82; Ir 0.00 1.08 -10.45; Ir 0.00 5.49 -8.98; Ir 2.72 1.10 10.38; Ir -2.72 1.10 10.38; Ir -2.72 1.08 -10.45; Ir 2.72 1.08 -10.45; Ir -1.36 -1.12 -11.28; Ir 1.36 -1.12 -11.28; Ir -1.36 -3.33 11.09; Ir 1.36 -3.33 11.09; Ir 1.36 3.33 11.09; Ir -1.36 3.33 11.09; Ir 0.00 -5.56 10.38; Ir 0.00 -5.58 -10.45; Ir 0.00 -1.11 11.91; Ir -4.08 -1.12 -11.28; Ir 4.08 -1.12 -11.28; Ir 2.72 -1.11 11.91; Ir -2.72 -1.11 11.91; Ir 0.00 3.31 -12.14; Ir 0.00 -3.35 -12.14; Ir 1.36 1.10 12.73; Ir -1.36 1.10 12.73; Ir 2.72 3.31 -12.14; Ir -2.72 3.31 -12.14; Ir 0.00 5.54 11.91; Ir -4.08 1.10 12.73; Ir 4.08 1.10 12.73"}, "run_times": ["relaxations with the learned potential PET-MAD, which propose the guest's sites, 3 runs (108 to 128 atoms): 117 to 152 s each on 16 vCPUs (AMD EPYC, Intel Xeon).", "r²SCAN relaxation, 4 runs (108 to 109 atoms): 135 to 744 s each on 8 vCPUs (AMD EPYC, Intel Xeon).", "r²SCAN single point, with a search for lower electronic states, in the DFT code, 7 runs (108 to 128 atoms): 302 to 1,800 s each on 16 vCPUs (AMD EPYC, Intel Xeon 6975P-C).", "PBEsol stresses of the perfect crystal, for its lattice, in the DFT code (1 atoms): 5 s on 16 vCPUs (AMD EPYC).", "PBEsol single point, with a search for lower electronic states, in the DFT code, 2 runs (108 atoms): 139 to 460 s each on 8 vCPUs (AMD EPYC, Intel Xeon).", "RPBE stresses of the perfect crystal, for its lattice, in the DFT code (1 atoms): 5 s on 16 vCPUs (AMD EPYC).", "RPBE single point, with a search for lower electronic states, in the DFT code, 2 runs (108 atoms): 145 to 365 s each on 8 vCPUs (AMD EPYC, Intel Xeon).", "r²SCAN relaxation (128 atoms): 15 s on one H200.", "r²SCAN relaxation, 6 runs (128 atoms): 215 to 407 s each on 16 vCPUs (AMD EPYC, AMD EPYC 9755).", "r²SCAN relaxation, 6 runs (128 atoms): 15 to 36 s each on one H100.", "r²SCAN single point, with a search for lower electronic states, in the DFT code, 2 runs (128 atoms): 47 to 75 s each on one H200.", "r²SCAN single point, with a search for lower electronic states, in the DFT code, 3 runs (128 atoms): 58 to 93 s each on one H100.", "PBEsol single point, with a search for lower electronic states, in the DFT code, 2 runs (128 atoms): 26 to 30 s each on one H100.", "PBEsol single point, with a search for lower electronic states, in the DFT code, 2 runs (128 atoms): 24 to 28 s each on one H200.", "RPBE single point, with a search for lower electronic states, in the DFT code, 2 runs (128 atoms): 27 to 39 s each on one H100.", "RPBE single point, with a search for lower electronic states, in the DFT code, 2 runs (128 atoms): 25 to 26 s each on one H200."]}